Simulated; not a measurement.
{"reaction": "Ru(EtCp)2 + AlH3 → RuH(EtCp) + AlH2(EtCp)", "what": "Exchange of ligands in the gas: EtCp on Ru changes places with H on the Al of AlH3.", "abbreviations": {"EtCp": "ethylcyclopentadienyl, C7H9"}, "about": "One reaction of two uncharged molecules in the gas. The first is a precursor for atomic layer or chemical vapour deposition, a fragment of one or the product of its earlier exchanges, and the other a co-reactant, etchant, by-product or radical that it may meet. Such reactions run where doses overlap, and are only analogues of those on a surface. The reaction was listed by rule, so the same pair may react faster in another way, and its molecules may never have been made. Each is taken as a monomer, though some, such as BH3 and many of Al's, dimerise. Formulas show which atoms are joined, and no multiple bonds.", "method": {"program": "PySCF 2.15.1, in Gaussian basis sets with density fitting. Elements beyond Kr have scalar-relativistic core potentials, and lighter ones no relativity.", "search": "The learned potential OrbMol-v2 searched each molecule's shapes, conformers and spins. It sought the path from random guesses with the bonds half made, and by drawing the free molecules together, and followed each saddle down on both sides. Isomers of one complex are taken to interconvert freely.", "structures": "The lowest few forms of each molecule and the lowest path's saddles were relaxed in ωB97X-D3(BJ), in def2-TZVP with def2-SVP on C and H. So were that path's intermediates, and the reactants' complex and the deepest one where the potential binds them by over 34 kJ/mol, in one whole spin. That functional also gave the harmonic vibrations (by finite differences), the dipoles, the Mayer bond orders and the Hirshfeld charges, whose free atoms are spherical, spin-restricted Hartree–Fock ones.", "energies": "Single points on those structures in def2-TZVPD, with no counterpoise correction. ωB97M-V is the main method, and each molecule has the spin that is lowest in it. Open shells are unrestricted, and so is a singlet saddle, pair's complex or molecule with a partly filled d shell, where ωB97X-D3(BJ) finds that lower. Those states were tested for stability only in that functional, from which the others start. The d⁰ molecules of Cr, Ru and Os were tested too, unless a doubt says otherwise, but are taken as open shells only where all four functionals prefer that by 8 kJ/mol or more, since exact exchange favours it. Other singlet molecules are restricted and untested. r²SCAN has no exact exchange, and usually puts barriers too low. Spin–orbit coupling is left out, but for the levels of free O, OH and halogen atoms, which are from separate first-order PBE0 runs in our DFT code.", "thermal_terms": "Ideal gases at 1 bar, of rigid rotors with unscaled harmonic vibrations, each in one conformer. The entropy of modes under about 100 cm⁻¹ is damped by Grimme's formula. All the methods share these terms.", "rates": "Transition-state theory from the free reactants over each saddle, with Eckart's tunnelling. That is in series with their meeting, as hard spheres 5 Å across, and with the products' parting, by detailed balance with such a meeting (or for a single product, with its falling apart at kT/h). They're forward rates, in the limit of high pressure, with any complex in a steady state. An error of 10 kJ/mol changes one eightfold at 300 °C. The shared entropies' error can be tenfold too, and isn't in the spread."}, "known_errors": ["Against measurements on small molecules, ωB97M-V missed three of our five marks. Its reaction enthalpies are off by 7 kJ/mol on average (8%) in 27 cases with no transition metal, which passed, and by 20 (24%) in 14 with one, which missed. Its 16 rates of abstraction are off threefold on average, which passed. Its 12 other rates are off twentyfold, and their changes between like cases by 106%, which missed. The worst are its only two of transition metals: Ti(NMe2)4 with NH3 is ten million times too slow, for no known reason, and Fe(CO)4 with H2, which changes spin, 20,000 times too fast. Its 20 activation energies are off by 7 kJ/mol (42%), which missed. In that order CCSD(T), which lacks that Ti case, is off by 6%, 16%, elevenfold, eightfold and 21%. Four more cases have no calculated rate. Nearly all the rates are of silanes and germanes, and none is of Mo, W, Ru, Rh or Ir, nor of an exchange between centres, a silylation, an addition to an oxo or a transfer of O.", "In 47 random cases with a rate, most of them small, a separate search from other random starts gave one over ten times higher in 1 (2%), by 300,000 times, and over ten times lower in 2.", "DFT refines only the potential's lowest saddle for a stage, unless that fails. "], "molecules": {"Ru(EtCp)2": {"spin": "singlet", "reacting_bonds": ["Ru–C 2.16 Å, order 0.49; summed over that group's 5 donor atoms, 2.42"], "charges_e": ["Ru +0.30"], "dipole_D": 0.2, "symmetry_number": 2}, "AlH3": {"spin": "singlet", "reacting_bonds": ["Al–H 1.59 Å, order 0.95"], "charges_e": ["Al +0.49"], "dipole_D": 0.0, "symmetry_number": 6}, "RuH(EtCp)": {"spin": "singlet", "reacting_bonds": ["Ru–H 1.66 Å, order 0.91"], "charges_e": ["Ru +0.29"], "dipole_D": 2.0, "symmetry_number": 1}, "AlH2(EtCp)": {"spin": "singlet", "reacting_bonds": ["Al–C 2.22 Å, order 0.47; summed over that group's 5 donor atoms, 1.87"], "charges_e": ["Al +0.39"], "dipole_D": 2.02, "symmetry_number": 1}}, "reaction_enthalpy_at_298_K_kJ_mol": {"ωB97M-V": 274.7, "PW6B95-D3(BJ)": 268.9, "PBE0-D3(BJ)": 271.4, "r²SCAN-D4": 267.8, "range": "6.9 kJ/mol, 3% of their mean size", "signs": "agree"}, "of_which_zero_point_kJ_mol": -0.5, "reaction_entropy_at_298_K_J_mol_K": 71.8, "ωB97M-V_reaction_free_energy_at_1_bar_kJ_mol": {"100 °C": 247.6, "200 °C": 240.0, "300 °C": 232.3, "400 °C": 224.5}, "paths": [{"whole_spin": "singlet", "tries": 100, "path": "The lowest found. A lower one may exist.", "stages": [{"saddle_between": "the reactants' complex and an intermediate with both the old and the new bonds, by descents on the potential, whose saddle is like this one", "imaginary_mode_cm-1": "400i", "enthalpy_over_the_free_reactants_at_298_K_kJ_mol": {"ωB97M-V": 66.4, "PW6B95-D3(BJ)": 54.8, "PBE0-D3(BJ)": 54.4, "r²SCAN-D4": 49.4, "range": "17.0 kJ/mol, 30% of their mean size", "signs": "agree"}, "of_which_zero_point_kJ_mol": 5.2, "entropy_at_298_K_J_mol_K": -151.7, "parting": ["Ru–C 2.15 Å, order 0.45; summed over that group's 5 donor atoms, 1.69", "Al–H 1.61 Å, order 0.75"], "forming": ["Ru–H 2.23 Å, order 0.19", "Al–C 2.22 Å, order 0.43; summed over that group's 5 donor atoms, 0.48"], "other_bonds_between_the_two": ["Ru–Al 2.90 Å, order 0.24"], "charge_on_the_first_reactants_atoms_e": 0.29, "structure_Å": "Ru 0.00 0.00 0.00; C 2.70 -2.27 -1.44; H 2.93 -3.16 -2.05; H 2.17 -1.54 -2.07; H 3.66 -1.82 -1.14; C 1.86 -2.65 -0.22; H 2.44 -3.33 0.43; H 0.97 -3.21 -0.54; C 1.41 -1.47 0.60; C 2.03 -0.19 0.68; H 2.89 0.14 0.10; C 1.31 0.62 1.63; H 1.53 1.65 1.89; C 0.23 -0.16 2.13; H -0.51 0.16 2.86; C 0.29 -1.45 1.50; H -0.38 -2.29 1.69; C -2.27 3.31 0.16; H -2.59 4.36 0.15; H -1.25 3.26 0.56; H -2.93 2.76 0.85; C -2.31 2.71 -1.25; H -1.69 3.31 -1.93; H -3.35 2.76 -1.64; C -1.87 1.28 -1.32; C -1.05 0.69 -2.33; H -1.00 1.06 -3.36; C -0.88 -0.72 -1.97; H -0.37 -1.46 -2.59; C -1.70 -1.00 -0.86; H -1.92 -1.98 -0.44; C -2.21 0.26 -0.38; H -2.88 0.39 0.47; Al 0.88 1.78 -2.12; H 1.99 0.90 -2.86; H 0.45 3.14 -2.84; H 0.90 1.98 -0.52"}, {"no_barrier": "On the potential the free products can fall together into an intermediate with both the old and the new bonds with no barrier. ωB97X-D3(BJ) single points at 23 places on that approach, from +9 to -321 kJ/mol over those molecules in their lowest spins, show none over 4 kJ/mol, though one between two of them wouldn't show, and that functional and basis tend to bind more than ωB97M-V does."}], "lowest_complexes_found": [{"what": "an intermediate with both the old and the new bonds", "enthalpy_over_the_free_reactants_at_298_K_kJ_mol": {"ωB97M-V": -20.0, "PW6B95-D3(BJ)": -18.7, "PBE0-D3(BJ)": -35.7, "r²SCAN-D4": -44.0, "range": "25.3 kJ/mol, 85% of their mean size", "signs": "agree"}, "entropy_at_298_K_J_mol_K": -155.7, "parting": ["Ru–C 2.28 Å, order 0.50; summed over that group's 5 donor atoms, 0.95", "Al–H 1.79 Å, order 0.46"], "forming": ["Ru–H 1.67 Å, order 0.47", "Al–C 2.00 Å, order 0.81; summed over that group's 5 donor atoms, 1.08"], "other_bonds_between_the_two": ["Ru–Al 2.39 Å, order 0.56", "Ru–H 1.69 Å, order 0.45"], "charge_on_the_first_reactants_atoms_e": 0.01}, {"what": "the reactants' complex", "enthalpy_over_the_free_reactants_at_298_K_kJ_mol": {"ωB97M-V": -41.8, "PW6B95-D3(BJ)": -45.1, "PBE0-D3(BJ)": -45.9, "r²SCAN-D4": -45.7, "range": "4.1 kJ/mol, 9% of their mean size", "signs": "agree"}, "entropy_at_298_K_J_mol_K": -138.4, "parting": ["Ru–C 2.15 Å, order 0.48; summed over that group's 5 donor atoms, 2.30", "Al–H 1.59 Å, order 0.96"], "forming": ["Ru–H 4.68 Å, order 0.00", "Al–C 2.37 Å, order 0.25; summed over that group's 5 donor atoms, 0.34"], "charge_on_the_first_reactants_atoms_e": 0.26}]}], "rates": {"°C": [100, 200, 300, 400], "log10_rate_constant_cm3_per_molecule_and_s": {"ωB97M-V": [-44.3, -36.0, -30.7, -26.9], "PW6B95-D3(BJ)": [-43.5, -35.4, -30.1, -26.4], "PBE0-D3(BJ)": [-43.8, -35.7, -30.4, -26.6], "r²SCAN-D4": [-43.3, -35.3, -30.0, -26.4], "range": [1.0, 0.7, 0.7, 0.5]}, "ωB97M-V_log10_chance_per_collision": [-34.9, -26.7, -21.4, -17.6], "ωB97M-V_limited_at_300_°C_by": "the products' parting, so this is only a ceiling, and the need to line up can make the real rate far lower", "ωB97M-V_tunnelling_factor_at_the_highest_saddle": [1.0, 1.0, 1.0, 1.0]}, "run_times": ["search over shapes, conformers and spins, with the learned potential OrbMol-v2 (33 atoms): 310 s on 16 vCPUs (AMD EPYC).", "ωB97X-D3(BJ) relaxations and vibrations, and single points in four functionals, in PySCF, 2 runs (18 to 33 atoms): 2,517 to 4,807 s each on 16 vCPUs (AMD EPYC).", "search over shapes, conformers and spins, with the learned potential OrbMol-v2, 3 runs (4 to 19 atoms): 13 to 109 s each on 4 vCPUs (AMD EPYC, Intel Xeon).", "ωB97X-D3(BJ) relaxations and vibrations, and single points in four functionals, in PySCF (4 atoms): 15 s on 4 vCPUs (AMD EPYC).", "ωB97X-D3(BJ) relaxations and vibrations, and single points in four functionals, in PySCF (19 atoms): 908 s on 8 vCPUs (AMD EPYC).", "search for a reaction's path, with the learned potential OrbMol-v2 (37 atoms): 2,535 s on 16 vCPUs (AMD EPYC).", "ωB97X-D3(BJ) saddle search and vibrations, and single points in four functionals, in PySCF (37 atoms): 7,503 s on 16 vCPUs (Intel Xeon).", "ωB97X-D3(BJ) single points along a path, in PySCF (37 atoms): 1,990 s on 16 vCPUs (AMD EPYC).", "ωB97X-D3(BJ) relaxation of a complex, its vibrations, and single points in four functionals, in PySCF, 2 runs (37 atoms): 7,679 to 9,390 s each on 16 vCPUs (AMD EPYC, Intel Xeon)."]}